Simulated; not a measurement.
{"reaction": "BBr2CH3 + Al(CH3)3 → BBr(CH3)2 + Al(CH3)2Br", "what": "Exchange of ligands in the gas: Br on B changes places with CH3 on the Al of Al(CH3)3.", "about": "One reaction of two uncharged molecules in the gas. The first is a precursor for atomic layer or chemical vapour deposition, a fragment of one or the product of its earlier exchanges, and the other a co-reactant, etchant, by-product or radical that it may meet. Such reactions run where doses overlap, and are only analogues of those on a surface. The reaction was listed by rule, so the same pair may react faster in another way, and its molecules may never have been made. Each is taken as a monomer, though some, such as BH3 and many of Al's, dimerise. Formulas show which atoms are joined, and no multiple bonds.", "method": {"program": "PySCF 2.15.1, in Gaussian basis sets with density fitting. Elements beyond Kr have scalar-relativistic core potentials, and lighter ones no relativity.", "search": "The learned potential OrbMol-v2 searched each molecule's shapes, conformers and spins. It sought the path from random guesses with the bonds half made, and by drawing the free molecules together, and followed each saddle down on both sides. Isomers of one complex are taken to interconvert freely.", "structures": "The lowest few forms of each molecule and the lowest path's saddles were relaxed in ωB97X-D3(BJ), in def2-TZVP with def2-SVP on C and H. So were that path's intermediates, and the reactants' complex and the deepest one where the potential binds them by over 34 kJ/mol, in one whole spin. That functional also gave the harmonic vibrations (by finite differences), the dipoles, the Mayer bond orders and the Hirshfeld charges, whose free atoms are spherical, spin-restricted Hartree–Fock ones.", "energies": "Single points on those structures in def2-TZVPD, with no counterpoise correction. ωB97M-V is the main method, and each molecule has the spin that is lowest in it. Open shells are unrestricted, and so is a singlet saddle, pair's complex or molecule with a partly filled d shell, where ωB97X-D3(BJ) finds that lower. Those states were tested for stability only in that functional, from which the others start. The d⁰ molecules of Cr, Ru and Os were tested too, unless a doubt says otherwise, but are taken as open shells only where all four functionals prefer that by 8 kJ/mol or more, since exact exchange favours it. Other singlet molecules are restricted and untested. r²SCAN has no exact exchange, and usually puts barriers too low. Spin–orbit coupling is left out, but for the levels of free O, OH and halogen atoms, which are from separate first-order PBE0 runs in our DFT code.", "CCSD(T)": "On restricted Hartree–Fock orbitals with a frozen core, in def2-TZVPP, plus MP2's change on going to def2-QZVPP. It isn't extrapolated to a complete basis. Transition metals' outer s and p shells, and the d shells of Ga to Br and In to I, are correlated in these valence bases with no counterpoise correction, which overbinds their saddles and complexes (by up to 26 kJ/mol, or 39%, in a few tests in MP2).", "thermal_terms": "Ideal gases at 1 bar, of rigid rotors with unscaled harmonic vibrations, each in one conformer. The entropy of modes under about 100 cm⁻¹ is damped by Grimme's formula. All the methods share these terms.", "rates": "Transition-state theory from the free reactants over each saddle, with Eckart's tunnelling. That is in series with their meeting, as hard spheres 5 Å across, and with the products' parting, by detailed balance with such a meeting (or for a single product, with its falling apart at kT/h). They're forward rates, in the limit of high pressure, with any complex in a steady state. An error of 10 kJ/mol changes one eightfold at 300 °C. The shared entropies' error can be tenfold too, and isn't in the spread."}, "known_errors": ["Against measurements on small molecules, ωB97M-V missed three of our five marks. Its reaction enthalpies are off by 7 kJ/mol on average (8%) in 27 cases with no transition metal, which passed, and by 20 (24%) in 14 with one, which missed. Its 16 rates of abstraction are off threefold on average, which passed. Its 12 other rates are off twentyfold, and their changes between like cases by 106%, which missed. The worst are its only two of transition metals: Ti(NMe2)4 with NH3 is ten million times too slow, for no known reason, and Fe(CO)4 with H2, which changes spin, 20,000 times too fast. Its 20 activation energies are off by 7 kJ/mol (42%), which missed. In that order CCSD(T), which lacks that Ti case, is off by 6%, 16%, elevenfold, eightfold and 21%. Four more cases have no calculated rate. Nearly all the rates are of silanes and germanes, and none is of Mo, W, Ru, Rh or Ir, nor of an exchange between centres, a silylation, an addition to an oxo or a transfer of O.", "In 47 random cases with a rate, most of them small, a separate search from other random starts gave one over ten times higher in 1 (2%), by 300,000 times, and over ten times lower in 2.", "DFT refines only the potential's lowest saddle for a stage, unless that fails. "], "molecules": {"BBr2CH3": {"spin": "singlet", "reacting_bonds": ["B–Br 1.91 Å, order 1.33"], "charges_e": ["B +0.14"], "dipole_D": 1.53, "symmetry_number": 2}, "Al(CH3)3": {"spin": "singlet", "reacting_bonds": ["Al–C 1.96 Å, order 1.05"], "dipole_D": 0.01, "symmetry_number": 6}, "BBr(CH3)2": {"spin": "singlet", "reacting_bonds": ["B–C 1.56 Å, order 1.21"], "charges_e": ["B +0.18"], "dipole_D": 1.92, "symmetry_number": 2}, "Al(CH3)2Br": {"spin": "singlet", "reacting_bonds": ["Al–Br 2.27 Å, order 1.12"], "charges_e": ["Al +0.55"], "dipole_D": 2.3, "symmetry_number": 2}}, "reaction_enthalpy_at_298_K_kJ_mol": {"ωB97M-V": -109.3, "PW6B95-D3(BJ)": -107.9, "PBE0-D3(BJ)": -108.2, "r²SCAN-D4": -108.4, "CCSD(T)": -106.8, "range": "2.5 kJ/mol, 2% of their mean size", "signs": "agree"}, "of_which_zero_point_kJ_mol": 5.6, "reaction_entropy_at_298_K_J_mol_K": 7.4, "ωB97M-V_reaction_free_energy_at_1_bar_kJ_mol": {"100 °C": -112.2, "200 °C": -113.1, "300 °C": -113.9, "400 °C": -114.8}, "paths": [{"whole_spin": "singlet", "tries": 128, "path": "The lowest found. A lower one may exist.", "stages": [{"saddle_between": "the reactants' complex and the products' complex, by descents on the potential, whose saddle is like this one", "imaginary_mode_cm-1": "237i", "enthalpy_over_the_free_reactants_at_298_K_kJ_mol": {"ωB97M-V": -11.0, "PW6B95-D3(BJ)": -13.4, "PBE0-D3(BJ)": -15.1, "r²SCAN-D4": -13.3, "CCSD(T)": -9.4, "range": "5.7 kJ/mol, 46% of their mean size", "signs": "agree"}, "of_which_zero_point_kJ_mol": 7.2, "entropy_at_298_K_J_mol_K": -190.4, "parting": ["B–Br 1.98 Å, order 1.03", "Al–C 2.00 Å, order 0.90"], "forming": ["B–C 2.53 Å, order 0.21", "Al–Br 2.61 Å, order 0.35"], "charge_on_the_first_reactants_atoms_e": 0.14, "structure_Å": "C 0.00 0.00 0.00; H 0.14 -0.94 0.57; H -0.67 0.65 0.59; H -0.48 -0.26 -0.95; B 1.41 0.62 -0.18; Br 2.35 1.48 1.25; Br 2.59 -0.18 -1.56; Al 2.07 2.21 -2.49; C 0.43 2.61 -1.41; H -0.47 2.08 -1.75; H 0.35 2.80 -0.33; H 0.38 3.62 -1.86; C 1.61 1.75 -4.33; H 2.48 1.38 -4.90; H 1.24 2.64 -4.88; H 0.82 0.98 -4.39; C 3.69 3.18 -2.01; H 3.58 4.26 -2.24; H 4.56 2.82 -2.58; H 3.94 3.10 -0.94"}], "lowest_complexes_found": [{"what": "the products' complex", "enthalpy_over_the_free_reactants_at_298_K_kJ_mol": {"ωB97M-V": -164.6, "PW6B95-D3(BJ)": -166.4, "PBE0-D3(BJ)": -170.9, "r²SCAN-D4": -164.8, "range": "6.3 kJ/mol, 4% of their mean size", "signs": "agree"}, "entropy_at_298_K_J_mol_K": -187.9, "parting": ["B–Br 2.19 Å, order 0.69", "Al–C 3.92 Å, order 0.00"], "forming": ["B–C 1.57 Å, order 1.30", "Al–Br 2.44 Å, order 0.64"], "other_bonds_between_the_two": ["B–H 2.25 Å, order 0.13", "Br–Al 2.44 Å, order 0.63"], "charge_on_the_first_reactants_atoms_e": 0.02}, {"what": "the reactants' complex", "enthalpy_over_the_free_reactants_at_298_K_kJ_mol": {"ωB97M-V": -34.9, "PW6B95-D3(BJ)": -35.9, "PBE0-D3(BJ)": -44.4, "r²SCAN-D4": -35.0, "range": "9.5 kJ/mol, 25% of their mean size", "signs": "agree"}, "entropy_at_298_K_J_mol_K": -210.1, "parting": ["B–Br 2.02 Å, order 1.15", "Al–C 2.16 Å, order 0.40"], "forming": ["B–C 1.69 Å, order 0.93", "Al–Br 3.49 Å, order 0.05"], "other_bonds_between_the_two": ["C–Al 2.16 Å, order 0.40", "H–Al 2.04 Å, order 0.12", "B–Al 2.31 Å, order 0.26"], "charge_on_the_first_reactants_atoms_e": -0.22}]}], "rates": {"°C": [100, 200, 300, 400], "log10_rate_constant_cm3_per_molecule_and_s": {"ωB97M-V": [-14.8, -14.8, -14.8, -14.8], "PW6B95-D3(BJ)": [-14.4, -14.5, -14.6, -14.6], "PBE0-D3(BJ)": [-14.2, -14.4, -14.4, -14.4], "r²SCAN-D4": [-14.4, -14.6, -14.6, -14.6], "CCSD(T)": [-15.0, -15.0, -14.9, -14.9], "range": [0.8, 0.6, 0.5, 0.5]}, "ωB97M-V_log10_chance_per_collision": [-5.2, -5.4, -5.4, -5.4], "ωB97M-V_limited_at_300_°C_by": "a saddle", "ωB97M-V_tunnelling_factor_at_the_highest_saddle": [1.0, 1.0, 1.0, 1.0]}, "doubts": ["Some of these results are doubtful; see the notes after them."], "notes_on_the_results": {"doubts": ["Its highest saddle lies below the free reactants in electronic energy, where transition-state theory overstates the rate. No barrier was sought on the way into the complex before it."]}, "run_times": ["search over shapes, conformers and spins, with the learned potential OrbMol-v2, 4 runs (7 to 13 atoms): 16 to 26 s each on 4 vCPUs (AMD EPYC, Intel Xeon).", "ωB97X-D3(BJ) relaxations and vibrations, and single points in four functionals, in PySCF (7 atoms): 142 s on 8 vCPUs (AMD EPYC).", "ωB97X-D3(BJ) relaxations and vibrations, and single points in four functionals, in PySCF, 3 runs (10 to 13 atoms): 243 to 341 s each on 4 vCPUs (AMD EPYC, Intel Xeon).", "search for a reaction's path, with the learned potential OrbMol-v2, 2 runs (20 atoms): 592 to 1,018 s each on 16 vCPUs (AMD EPYC).", "ωB97X-D3(BJ) saddle search and vibrations, and single points in four functionals, in PySCF (20 atoms): 1,290 s on 8 vCPUs (AMD EPYC).", "ωB97X-D3(BJ) relaxation of a complex, its vibrations, and single points in four functionals, in PySCF, 2 runs (20 atoms): 2,883 to 2,976 s each on 8 vCPUs (AMD EPYC, Intel Xeon).", "CCSD(T) in a triple-zeta basis, and MP2 in that and a quadruple-zeta one, in PySCF (20 atoms): 4,837 s on 32 vCPUs (Intel Xeon).", "CCSD(T) in a triple-zeta basis, and MP2 in that and a quadruple-zeta one, in PySCF, 4 runs (7 to 13 atoms): 246 to 591 s each on 8 vCPUs (AMD EPYC)."]}